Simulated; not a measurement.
{"series": "Core-level shifts of the host's atoms around a guest on a site of Hf next to Sc on a site of Hf in Hf₀.₅Zr₀.₅O₂ in hafnia's polar orthorhombic form, with Hf and Zr in alternate (001) planes", "what_changes": "the guest and the charge, and with them at times the shape or the kind of site", "about": "These values are gathered from the members' own records, and the series may have further members that aren't given here. A pair of members is compared in the methods that have both. The methods disagree on it if two put it in opposite orders, each by more than any stated margin, and it's otherwise too close to tell if one is within that margin. Signs are counted likewise. A percentage is null where the mean size is within the margin. Agreement between methods doesn't show that they're right.", "quantities": [{"quantity": "the O 1s shift of any O that is bonded to H, or else of the defect's own O, or else of the one whose bonds it changes most, or if our count of bonds finds none, of the one within 5.5 Å that has the largest initial-state shift, against its own site in the perfect crystal (or, if it's on none, the mean of the sites), in eV", "methods_and_checks": ["Each is a ΔSCF shift in VASP, with a whole core hole, on r²SCAN's structure in a cell of 144 sites, and is positive for a higher binding energy. A small v is a vacancy. This method missed its lab check: r²SCAN's shifts of hosts' atoms were a mean 56% off those measured for the same bonds at surfaces, at interfaces and in films, mostly too large at charged defects and too small at neutral ones, and its shifts of guests were 89% off. That of Si–H in silicon had the wrong sign, and no metal's line was checked."], "members": [{"member": "Mg_Hf–Sc_Hf(-1)", "note": "The O is on or near a site of its own, 2.2 Å from the nearest part of the defect, and has 1 O at 1.50 Å, 1 Sc at 2.17 Å, 1 Mg at 2.29 Å and 2 Zr at 2.31 to 2.85 Å.", "r²SCAN": 2.11, "HSE06": 2.18, "PBEsol": 2.01}, {"member": "Sc_Hf–Sc_Hf(0)", "note": "The O is on or near a site of its own, 2.2 Å from the nearest part of the defect, and has 1 O at 1.49 Å, 2 Sc at 2.19 to 2.26 Å and 1 Zr at 2.36 Å.", "r²SCAN": 2.56, "HSE06": 2.7, "PBEsol": 2.43}], "agreement": {"margin": 0.1, "all methods": {"on_each_member's_sign": {"agree": 2, "disagree": 0}, "on_each_pair's_order": {"agree": 1, "disagree": 0}}, "HSE06 against r²SCAN": {"on_each_member's_sign": {"agree": 2, "disagree": 0}, "on_each_pair's_order": {"agree": 1, "disagree": 0}, "mean_difference": 0.105, "mean_absolute_difference_as_percent_of_the_mean_size": 4.5, "mean_absolute_difference_in_changes_between_members_as_percent_of_their_mean_size": 15.6}, "PBEsol against r²SCAN": {"on_each_member's_sign": {"agree": 2, "disagree": 0}, "on_each_pair's_order": {"agree": 1, "disagree": 0}, "mean_difference": -0.115, "mean_absolute_difference_as_percent_of_the_mean_size": 4.9, "mean_absolute_difference_in_changes_between_members_as_percent_of_their_mean_size": 6.7}}}]}